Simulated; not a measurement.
{"formula": "Ra2NiCoS4", "space_group": "P4mm", "property": "magnetic ground state among collinear orders", "method": {"name": "r²SCAN", "program": "dft", "known_error": "On metals of V to Ni other than oxides and halides in our tests, it told rightly whether a magnet has a net moment or is an antiferromagnet in 82 of 96, made strong magnets' net moments 14% too large on average, and gave moments to 13 of 22 that have no magnetic order."}, "notes": ["The moments are spins alone, and a site's is that within a sphere whose radius is about 0.4 of its atom's shortest bond.", "A label such as S1 counts that element's sites, in the structure's order.", "The values with spin–orbit coupling rest on a further run, with no atom moved and the spins started along c. All the others leave it out.", "Nearly all the compounds of Ra from which the hull is built are copies of like elements' compounds, so a missing competing phase is likelier than usual.", "Plain r²SCAN's moments in the antiferromagnetic metals that we tested were about right where the measured ones are large, but 1 to 2 μB too high where those are about 2 μB or less. Plain r²SCAN also gives moments, small or large, to many metals that have no magnetic order."], "caution": "Some of these results are doubtful; see the notes after them.", "values": {"magnetic_order": "antiferromagnetic", "kind_of_order_is_decided_in_this_method": true, "net_moment_μB_per_formula_unit": 0.0, "site_moments_μB": {"Ni": [1.27, -1.27], "Co": [2.28, -2.28], "S1": [0.05, -0.05], "S2": [0.06, -0.06]}, "with_spin_orbit": {"sizes_of_spin_moments_μB": {"Ni": 1.26, "Co": 2.25}, "net_spin_moment_μB_per_formula_unit": 0.05}, "without_it_on_the_same_k_points": {"sizes_of_spin_moments_μB": {"Ni": 1.28, "Co": 2.28}, "net_spin_moment_μB_per_formula_unit": 0.0}, "list_of_orders": [{"order": "the ground state's order (spins opposed in half of the Co–Ni pairs at 3.59 Å, all of the Ni–Ni pairs at 4.59 Å, all of the Co–Co pairs at 4.59 Å and half of the Co–Ni pairs at 8.20 Å)", "energy_meV_per_magnetic_atom": -123}, {"order": "spins opposed in half of the Co–Ni pairs at 3.59 Å, all of the Ni–Ni pairs at 4.59 Å, half of the Co–Co pairs at 4.59 Å and half of the Co–Ni pairs at 8.20 Å", "energy_meV_per_magnetic_atom": -108}, {"order": "spins opposed in half of the Co–Ni pairs at 3.59 Å, half of the Ni–Ni pairs at 4.59 Å, half of the Co–Co pairs at 4.59 Å and half of the Co–Ni pairs at 8.20 Å", "energy_meV_per_magnetic_atom": -67}, {"order": "Co opposed to Ni (spins opposed in all of the Co–Ni pairs at 3.59 Å, none of the Ni–Ni pairs at 4.59 Å, none of the Co–Co pairs at 4.59 Å and all of the Co–Ni pairs at 8.20 Å)", "energy_meV_per_magnetic_atom": -16.0}, {"order": "parallel spins", "energy_meV_per_magnetic_atom": 0}]}, "structure": {"cell": {"a": 4.619, "c": 9.038}, "sites": [["Ra", "1a", 0, 0, 0], ["Ra", "1b", 0.5, 0.5, 0.3961], ["Ni", "1a", 0, 0, 0.6136], ["Co", "1b", 0.5, 0.5, 0.7814], ["S", "1a", 0, 0, 0.3569], ["S", "1b", 0.5, 0.5, 0.0356], ["S", "2c", 0.5, 0, 0.6929]], "relaxed_in": "r²SCAN", "starting_structure": "a guess, made by putting other elements into another crystal's structure, with its cell estimated from like compounds, by learned potentials and a fit to DFT's volumes"}, "ground_state": {"method": "r²SCAN", "program": "dft", "energy_above_hull_meV_per_atom": 29}, "notes_on_the_results": {"notes": ["By their coarse meshes of k-points, the list's energies can be several meV off.", "Spins are opposed in half of the Co–Ni pairs at 3.60 Å and in all of the Co–Co pairs at 4.62 Å. The spins form alternating (110) layers, 3.3 Å apart. The pairs that S bridges at over 140° are Co–S–Co at 4.62 Å (142°), all opposed; and Ni–S–Ni at 4.62 Å (146°), all opposed.", "This is the lowest state found from ten collinear starts. The list's distances and energies, per Ni or Co atom, are from rougher runs with fewer k-points, on the structure relaxed from parallel spins. With the two compared states relaxed and with the full k-points, this state lies 126 meV per Ni or Co atom below parallel spins. The list leaves out further states, from −27 up.", "The ground state's bands, in r²SCAN, touch or overlap only slightly, and that functional can close a real gap.", "Spin–orbit coupling takes the ground state's density of states at the Fermi level from 0.17 to 0.29 per eV per atom."]}}